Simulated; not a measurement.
{"material": "amorphous Al₆₄Si₃₆ oxynitride with 9% N", "family": "silicate, aluminate and oxynitride glasses", "design": {"Al": 64, "Mg": 0, "Sr": 0, "La": 0, "Y": 0, "Sc": 0, "Ta": 0, "Ti": 0, "nitrogen": 9}, "nominal_atomic_percent": {"Al": 24.54, "Si": 13.81, "O": 56.1, "N": 5.55}, "method": "One small cell of this glass, which a learned potential quenched from the melt. r²SCAN in the DFT code relaxed the atoms without spin, in a cell whose volume the potential had set, and HSE06 was run on the result. A gap lies between a cell's highest filled and lowest empty levels at Γ, so tail and defect states count. The formation energy is from the elements' crystals and O₂ and N₂ molecules, with no correction. The quench is many orders of magnitude faster than any real melt's, and the glass has no hydrogen or pores, so a deposited film may be denser or lighter. This composition may crystallise, unmix or lose nitrogen when it is really melted.", "check_against_measurements": "None of these values has been checked against measurements.", "atoms_in_the_cell": {"Al": 20, "N": 4, "O": 46, "Si": 11}, "shows_crystalline_order": false, "formation_energy_ev_per_atom": -2.858, "r2scan_gap_ev": 3.704, "hse06_gap_ev": 4.651, "relaxation": {"converged": true, "steps": 5, "energy_change_ev": -0.075, "largest_force_left_ev_per_angstrom": 0.041}, "structure_from_the_learned_potential": {"cubic_cell_side_angstrom": 10.012, "positions_angstrom": {"Al": [[7.204, 5.387, 7.333], [0.587, 9.341, 5.601], [9.061, 3.883, 8.474], [9.014, 1.487, 0.61], [7.657, 5.609, 2.802], [6.447, 0.103, 1.59], [2.308, 1.166, 0.041], [3.85, 3.448, 1.243], [0.916, 2.676, 6.078], [3.93, 3.223, 4.913], [4.424, 5.697, 3.48], [0.061, 0.667, 7.997], [3.008, 0.927, 3.116], [4.659, 2.529, 8.411], [5.14, 1.086, 5.943], [7.769, 2.697, 5.596], [7.598, 9.659, 4.726], [1.911, 4.137, 8.85], [2.019, 5.166, 4.631], [6.969, 3.925, 0.222]], "N": [[4.511, 3.826, 2.99], [7.684, 0.326, 0.283], [2.608, 5.819, 3.075], [6.066, 6.421, 3.124]], "O": [[1.05, 6.806, 0.972], [5.573, 5.702, 7.118], [8.496, 5.601, 4.339], [0.732, 5.615, 5.678], [3.187, 9.367, 2.441], [6.702, 9.236, 3.176], [2.148, 3.436, 5.093], [6.969, 8.135, 5.28], [0.546, 1.098, 9.686], [1.417, 1.247, 3.715], [7.539, 5.057, 9.01], [2.853, 9.573, 9.848], [6.649, 3.361, 4.447], [8.508, 6.629, 6.896], [9.47, 2.628, 4.921], [2.219, 8.977, 5.225], [8.434, 1.22, 7.863], [2.66, 4.659, 0.578], [5.235, 3.425, 9.944], [6.912, 1.066, 5.552], [9.909, 8.951, 7.393], [0.623, 3.301, 7.718], [0.261, 5.006, 9.343], [0.933, 0.967, 6.506], [9.126, 7.393, 9.322], [8.457, 2.989, 9.898], [9.248, 1.798, 2.299], [8.03, 3.865, 6.894], [4.473, 7.864, 4.451], [3.566, 7.175, 0.911], [3.885, 5.147, 5.262], [7.015, 4.085, 1.992], [3.095, 4.856, 7.796], [5.254, 9.163, 0.832], [9.735, 7.929, 4.984], [7.337, 8.876, 7.998], [4.61, 2.692, 6.591], [6.093, 1.667, 2.302], [9.249, 0.182, 4.469], [4.132, 1.479, 4.426], [4.519, 9.599, 6.436], [5.831, 1.196, 8.292], [8.672, 5.923, 1.441], [2.968, 1.918, 1.541], [3.418, 7.232, 6.772], [2.935, 2.474, 8.993]], "Si": [[9.395, 6.438, 5.352], [6.05, 7.848, 3.964], [9.879, 1.509, 3.712], [7.222, 0.406, 8.672], [9.717, 6.264, 0.3], [3.707, 8.817, 1.002], [3.628, 8.481, 5.743], [2.436, 6.132, 1.45], [4.012, 5.753, 6.856], [8.68, 7.991, 7.918], [6.072, 3.114, 2.966]]}}, "structure_relaxed_by_dft": {"cubic_cell_side_angstrom": 10.012, "positions_angstrom": {"Al": [[7.202, 5.386, 7.331], [0.588, 9.324, 5.603], [9.065, 3.878, 8.478], [9.011, 1.484, 0.617], [7.636, 5.633, 2.78], [6.441, 0.094, 1.581], [2.305, 1.16, 0.058], [3.834, 3.443, 1.256], [0.919, 2.672, 6.074], [3.938, 3.217, 4.907], [4.423, 5.702, 3.47], [0.068, 0.651, 8.004], [3.021, 0.902, 3.133], [4.658, 2.521, 8.425], [5.145, 1.077, 5.963], [7.771, 2.689, 5.59], [7.59, 9.661, 4.712], [1.921, 4.148, 8.854], [2.01, 5.17, 4.625], [6.975, 3.927, 0.228]], "N": [[4.512, 3.824, 2.992], [7.688, 0.328, 0.285], [2.602, 5.845, 3.077], [6.05, 6.448, 3.109]], "O": [[1.052, 6.815, 0.971], [5.579, 5.698, 7.086], [8.481, 5.625, 4.314], [0.703, 5.574, 5.666], [3.209, 9.365, 2.433], [6.679, 9.246, 3.179], [2.152, 3.428, 5.088], [6.971, 8.141, 5.271], [0.542, 1.113, 9.686], [1.421, 1.246, 3.73], [7.537, 5.048, 9.0], [2.83, 9.566, 9.848], [6.652, 3.368, 4.451], [8.51, 6.62, 6.89], [9.478, 2.623, 4.917], [2.222, 8.979, 5.235], [8.44, 1.205, 7.863], [2.66, 4.672, 0.584], [5.24, 3.415, 9.952], [6.91, 1.071, 5.543], [9.909, 8.945, 7.38], [0.626, 3.305, 7.712], [0.255, 5.0, 9.347], [0.955, 0.966, 6.523], [9.135, 7.403, 9.319], [8.455, 2.989, 9.899], [9.245, 1.791, 2.31], [8.027, 3.857, 6.893], [4.468, 7.877, 4.465], [3.579, 7.178, 0.916], [3.868, 5.148, 5.261], [7.022, 4.088, 1.998], [3.111, 4.867, 7.811], [5.245, 9.188, 0.792], [9.76, 7.91, 4.969], [7.339, 8.868, 8.005], [4.626, 2.697, 6.597], [6.09, 1.676, 2.29], [9.251, 0.175, 4.481], [4.137, 1.477, 4.442], [4.513, 9.604, 6.465], [5.835, 1.19, 8.281], [8.674, 5.931, 1.431], [2.964, 1.909, 1.558], [3.41, 7.237, 6.774], [2.932, 2.479, 9.008]], "Si": [[9.39, 6.434, 5.335], [6.034, 7.861, 3.972], [9.883, 1.49, 3.717], [7.224, 0.394, 8.679], [9.722, 6.267, 0.293], [3.707, 8.819, 0.988], [3.631, 8.489, 5.754], [2.437, 6.155, 1.449], [4.013, 5.761, 6.852], [8.684, 7.986, 7.912], [6.075, 3.114, 2.967]]}}, "run_times": ["a learned potential's quench at 7 K/ps in LAMMPS, 4 melts to a run, 4 runs (399 atoms): 3,875 to 6,400 s each on 4 vCPUs (AMD EPYC).", "a learned potential's quench of 6 small cells in LAMMPS (81 atoms): 219 s on 4 vCPUs (AMD EPYC).", "r²SCAN relaxation, 6 runs (78 to 81 atoms): 11 to 35 s each on 16 vCPUs (AMD EPYC).", "r²SCAN single point, 6 runs (78 to 81 atoms): 5 to 18 s each on 16 vCPUs (AMD EPYC, Intel Xeon).", "HSE06 single point, 6 runs (78 to 81 atoms): 21 to 51 s each on 16 vCPUs (Intel Xeon)."]}